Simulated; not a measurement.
{"material": "Fm-3m Co(110) on F-43m ScNiSb(110)", "family": "metals on semiconductors and insulators", "design": {"substrate": "ScNiSb", "film": "Co Fm-3m", "fit": 1}, "method": "One abrupt interface between two stoichiometric slabs in vacuum, at 0 K, with the film strained to the substrate. Indices are on the axes of each space group's standard setting. Each crystal was relaxed beforehand in r²SCAN+rVV10 in VASP. The learned potential PET-MAD ranked its faces and endings, and with D3 chose the arrangement, and but for magnetic metals and some other magnets set the film's thinning and inner displacements and each slab's far face, which DFT holds as they are. r²SCAN+rVV10 in our DFT code (PAW, 480 eV, dipole correction) relaxed up to 6 Å on each side of the interface, and the same atoms of each slab alone, for up to three pairs of endings. The values are those of the pair with the highest work of separation less the cost of its two cuts, which is the potential's less what the bare slabs gain in DFT. Band edges are those of the unstrained bulk crystals in HSE06, plus any spin–orbit shift from r²SCAN in VASP, lined up by the atoms' potentials in each slab's middle, and followed to the interface along any field there.", "check_against_measurements": {"summary": "The barriers were compared with published measurements on 249 pairs, whatever face was measured and with a pair's two barriers related by its measured gap, and were 0.45 eV off for electrons and 0.53 for holes (root mean square), with the largest misses on wide gaps. Their differences between two substrates under one metal beat predicting none, though for electrons only narrowly without the gaps of over 5 eV, but those between two metals on one substrate didn't: they were 0.44 eV off against 0.38, though 70% of those measured at 0.2 eV or more had the right sign. The works were compared with those of 62 pairs, mostly from liquid drops on ceramics or glass and then raised by 28% (the median by which the solid metals' calculated surface energies exceed their liquids' measured surface tensions), and were 0.76 J/m² too high on average, most of all on nitrides, SiC and diamond, and their differences were worse than predicting none (1.04 against 0.54 J/m²). The dipole is unchecked. Where two metals' barriers were calculated to differ by 0.65 eV or more, the measured difference was typically a third of that, so a ranking of metals is the calculation's, and may not hold in real contacts. The 25 electron barriers that were calculated at 0.6 eV or less, with 1.5 eV or more for holes, were 0.5 eV too low on average. About a fifth of the library was added after this comparison: most of its magnets, ordered alloys and semimetals, every crystal of over 24 atoms, and those with Pr, Nd or a noble gas. Eleven electron barriers with those metals, seven of them Cr's, were then 0.77 eV off, or 0.43 without Cr on BN, which was 2.2 eV too low. Three more were stopped unfinished.", "properties": {"electron barrier": {"bar": "missed, with an error in a change of substrate of 0.63 eV, against a bar of 0.40 and 1.31 for predicting no change", "least_change_taken_as_resolved": "0.65 eV"}, "hole barrier": {"bar": "missed, with an error in a change of substrate of 0.80 eV, against a bar of 0.40 and 1.71 for predicting no change", "least_change_taken_as_resolved": "0.8 eV"}}, "failed": {"a barrier's change between two metals on one substrate": "an error of 0.44 eV, against a bar of 0.40 and 0.38 for predicting no change", "work of separation": "an error in a change of 1.04 J/m², against a bar of 0.45 and 0.54 for predicting no change"}}, "known_limit": "Against measurements of liquid metals on crystals with a gap, this method's works of separation did worse than predicting no change. They are those of ideal, clean faces, and can be many times the measured ones, above all on diamond, SiC and nitrides. Our DFT code often warns that a k-mesh, which is shifted off Γ, lacks the crystal's symmetry. For 107 bulk crystals with that warning, the HSE06 gaps were within 0.1 eV of VASP's. Its effect on the slabs is untested.", "warnings": ["Nothing tests how far the two crystals would react in time, or whether this interface could be grown. Other faces, endings or oxygen contents can give very different values."], "substrate": {"formula": "ScNiSb", "space_group": "F-43m", "lattice_lengths_A": [6.066, 6.066, 6.066], "face": "(110)", "cells_in_the_ending": 1, "outer_planes_before_relaxing": "ScNiSb, ScNiSb at 2.1 Å", "on_the_relaxed_bare_face": "each element's outermost atom lies at a depth of 0.0 Å for Sb, 0.2 Å for Sc and 0.3 Å for Ni", "hse06_gap_eV": 0.36, "r2scan_rvv10_gap_without_spin_orbit_coupling_eV": 0.35, "spin_orbit_coupling_included": true, "bare_ionisation_energy_eV": 4.02, "bare_electron_affinity_eV": 3.66}, "film": {"formula": "Co", "space_group": "Fm-3m", "lattice_lengths_A": [3.502, 3.502, 3.502], "face": "(110)", "cells_in_the_ending": 1, "outer_planes_before_relaxing": "Co, Co at 1.2 Å, Co at 2.5 Å", "note": "The lattice lengths are the unstrained crystal's, and the bare levels the strained film's.", "bare_work_function_eV": 4.59}, "fit": "3 cells of Co(110) on 1 of ScNiSb(110), with [1-1-2] along [1-10], in 26.0 Å² and 63 atoms; the film is strained by +0.0% and +0.0% in the plane and +0.0% along its normal", "values": {"electron_barrier_eV": 0.25, "hole_barrier_eV": 0.11, "work_of_separation_J_per_m2": 3.09, "shortest_distance_across_A": 2.51, "interface_dipole_eV": 0.69}, "standard_errors": {}, "definitions": {"electron_barrier_eV": "The substrate's conduction edge less the Fermi level.", "hole_barrier_eV": "The Fermi level less the substrate's valence edge.", "work_of_separation_J_per_m2": "The energy to part the interface into two relaxed slabs, with the film still strained.", "shortest_distance_across_A": "The shortest distance between an atom of the substrate and one of the film.", "interface_dipole_eV": "How far joining raises the film's levels against the substrate's, from where a common vacuum level puts them."}, "search": ["the learned potential PET-MAD, with D3's dispersion, relaxed 32 placings, and has a work of separation of 3.83 J/m² for this one", "ScNiSb ends, before relaxing and in one cell of its face, in ScNiSb, ScNiSb at 2.1 Å", "the potential has no spin, and was given Ni in place of Co", "in the search, ferromagnetic Co kept its bulk's structure throughout"], "other_endings": [], "bonding": "shortest distance across 2.51 Å (Co–Ni, the film's atom first); contacts within 1.17 times their covalent radii and 0.7 Å of both atoms' shortest: Co–Ni 11.5 per nm² at 2.51–2.92 Å, Co–Sb 7.7 per nm² at 2.54 Å, Co–Sc 19.2 per nm² at 2.70–2.95 Å", "structure": {"cell_A": [[4.289, 0.0, 0.0], [0.0, 6.066, 0.0], [0.0, 0.0, 48.0]], "symbols": "Sc Ni Sb Sc Ni Sb Sc Ni Sb Sc Ni Sb Sc Ni Sb Sc Ni Sb Sc Ni Sb Sc Ni Sb Sc Ni Sb Sc Ni Sb Sc Ni Sb Co Co Co Co Co Co Co Co Co Co Co Co Co Co Co Co Co Co Co Co Co Co Co Co Co Co Co Co Co Co", "substrate_atoms": 33, "positions_from_the_learned_potential_A": [[0.0, 6.03, 6.95], [2.14, 4.45, 7.05], [0.0, 3.01, 6.75], [2.15, 3.03, 9.0], [4.29, 1.51, 9.04], [2.14, 0.01, 9.03], [0.0, 0.0, 11.16], [2.14, 4.55, 11.16], [4.29, 3.03, 11.16], [2.14, 3.03, 13.29], [0.0, 1.52, 13.29], [2.14, 0.0, 13.29], [0.0, 6.07, 15.44], [2.14, 4.55, 15.44], [0.0, 3.03, 15.44], [2.14, 3.03, 17.58], [0.0, 1.52, 17.58], [2.14, 0.0, 17.58], [0.0, 0.0, 19.72], [2.14, 4.55, 19.72], [0.0, 3.03, 19.72], [2.14, 3.03, 21.87], [0.0, 1.52, 21.87], [2.14, 0.0, 21.87], [0.0, 6.05, 24.03], [2.14, 4.56, 24.01], [0.0, 3.03, 23.97], [2.15, 3.03, 26.06], [0.01, 1.48, 26.08], [2.14, 6.06, 26.21], [4.19, 0.21, 28.52], [2.2, 4.58, 28.37], [0.01, 3.18, 28.02], [1.23, 2.29, 41.25], [3.38, 2.29, 40.01], [1.23, 2.29, 38.78], [3.38, 2.29, 37.54], [1.23, 2.29, 36.3], [3.38, 2.29, 35.06], [1.23, 2.29, 33.82], [3.38, 2.29, 32.58], [1.23, 2.29, 31.35], [3.38, 2.29, 30.11], [2.66, 4.31, 41.25], [0.52, 4.31, 40.01], [2.66, 4.31, 38.78], [0.52, 4.31, 37.54], [2.66, 4.31, 36.3], [0.52, 4.31, 35.06], [2.66, 4.31, 33.82], [0.52, 4.31, 32.58], [2.66, 4.31, 31.35], [0.52, 4.31, 30.11], [4.09, 0.27, 41.25], [1.95, 0.27, 40.01], [4.09, 0.27, 38.78], [1.95, 0.27, 37.54], [4.09, 0.27, 36.3], [1.95, 0.27, 35.06], [4.09, 0.27, 33.82], [1.95, 0.27, 32.58], [4.09, 0.27, 31.35], [1.95, 0.27, 30.11]], "relaxed_positions_A": [[0.0, 6.03, 6.95], [2.14, 4.45, 7.05], [0.0, 3.01, 6.75], [2.15, 3.03, 9.0], [4.29, 1.51, 9.04], [2.14, 0.01, 9.03], [0.0, 0.0, 11.16], [2.14, 4.55, 11.16], [4.29, 3.03, 11.16], [2.14, 3.03, 13.29], [0.0, 1.52, 13.29], [2.14, 0.0, 13.29], [0.0, 6.07, 15.44], [2.14, 4.55, 15.44], [0.0, 3.03, 15.44], [2.14, 3.03, 17.58], [0.0, 1.52, 17.58], [2.14, 0.0, 17.58], [0.0, 0.0, 19.72], [2.14, 4.55, 19.72], [0.0, 3.03, 19.72], [2.14, 3.03, 21.87], [0.0, 1.52, 21.87], [2.14, 0.0, 21.87], [0.0, 6.06, 24.02], [2.15, 4.56, 24.0], [0.01, 3.03, 23.97], [2.17, 3.02, 26.07], [0.02, 1.5, 26.07], [2.15, 6.06, 26.2], [4.24, 0.2, 28.42], [2.21, 4.57, 28.44], [0.04, 3.16, 28.03], [1.22, 2.29, 41.28], [3.37, 2.29, 40.04], [1.22, 2.29, 38.8], [3.37, 2.29, 37.56], [1.22, 2.29, 36.32], [3.37, 2.3, 35.08], [1.22, 2.29, 33.83], [3.35, 2.3, 32.61], [1.2, 2.27, 31.35], [3.33, 2.26, 30.19], [2.65, 4.32, 41.28], [0.51, 4.32, 40.04], [2.65, 4.32, 38.8], [0.51, 4.32, 37.56], [2.65, 4.32, 36.32], [0.51, 4.31, 35.09], [2.65, 4.31, 33.84], [0.5, 4.31, 32.63], [2.62, 4.31, 31.32], [0.47, 4.34, 30.24], [4.08, 0.27, 41.28], [1.94, 0.27, 40.04], [4.08, 0.27, 38.8], [1.94, 0.27, 37.56], [4.08, 0.27, 36.32], [1.94, 0.27, 35.08], [4.08, 0.27, 33.84], [1.94, 0.27, 32.62], [4.11, 0.27, 31.37], [1.99, 0.26, 30.2]], "largest_force_eV_per_A": 0.034}, "run_times": ["structure search with the learned potential PET-MAD and D3 (63 atoms): 118 s on 16 vCPUs (AMD EPYC).", "r²SCAN+rVV10 potentials and edges of a bulk crystal in our DFT code (3 atoms): 5 s on 16 vCPUs (AMD EPYC).", "HSE06 band edges of a bulk crystal in our DFT code (3 atoms): 17 s on 16 vCPUs (AMD EPYC).", "r²SCAN+rVV10 relaxation of a slab in our DFT code, 3 runs (30 to 63 atoms): 56 to 809 s each on 16 vCPUs (AMD EPYC, Intel Xeon).", "r²SCAN+rVV10 single point of a slab in our DFT code, 3 runs (30 to 63 atoms): 45 to 921 s each on 16 vCPUs (AMD EPYC, Intel Xeon)."]}